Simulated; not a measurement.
{"reaction": "Ti(N(CH3)2)3Cp + CH3OH → Ti(N(CH3)2)3(CH3O) + CpH", "what": "Protolysis in the gas: the CH3O of CH3OH takes the place of Cp on Ti, and that leaves with its H.", "abbreviations": {"CpH": "cyclopentadiene, C5H6", "Cp": "cyclopentadienyl, C5H5"}, "about": "One reaction of two uncharged molecules in the gas. The first is a precursor for atomic layer or chemical vapour deposition, a fragment of one or the product of its earlier exchanges, and the other a co-reactant, etchant, by-product or radical that it may meet. Such reactions run where doses overlap, and are only analogues of those on a surface. The reaction was listed by rule, so the same pair may react faster in another way, and its molecules may never have been made. Each is taken as a monomer, though some, such as BH3 and many of Al's, dimerise. Formulas show which atoms are joined, and no multiple bonds.", "method": {"program": "PySCF 2.15.1, in Gaussian basis sets with density fitting. Elements beyond Kr have scalar-relativistic core potentials, and lighter ones no relativity.", "search": "The learned potential OrbMol-v2 searched each molecule's shapes, conformers and spins. It sought the path from random guesses with the bonds half made, and by drawing the free molecules together, and followed each saddle down on both sides. Isomers of one complex are taken to interconvert freely.", "structures": "The lowest few forms of each molecule and the lowest path's saddles were relaxed in ωB97X-D3(BJ), in def2-TZVP with def2-SVP on C and H. So were that path's intermediates, and the reactants' complex and the deepest one where the potential binds them by over 34 kJ/mol, in one whole spin. That functional also gave the harmonic vibrations (by finite differences), the dipoles, the Mayer bond orders and the Hirshfeld charges, whose free atoms are spherical, spin-restricted Hartree–Fock ones.", "energies": "Single points on those structures in def2-TZVPD, with no counterpoise correction. ωB97M-V is the main method, and each molecule has the spin that is lowest in it. Open shells are unrestricted, and so is a singlet saddle, pair's complex or molecule with a partly filled d shell, where ωB97X-D3(BJ) finds that lower. Those states were tested for stability only in that functional, from which the others start. The d⁰ molecules of Cr, Ru and Os were tested too, unless a doubt says otherwise, but are taken as open shells only where all four functionals prefer that by 8 kJ/mol or more, since exact exchange favours it. Other singlet molecules are restricted and untested. r²SCAN has no exact exchange, and usually puts barriers too low. Spin–orbit coupling is left out, but for the levels of free O, OH and halogen atoms, which are from separate first-order PBE0 runs in our DFT code.", "thermal_terms": "Ideal gases at 1 bar, of rigid rotors with unscaled harmonic vibrations, each in one conformer. The entropy of modes under about 100 cm⁻¹ is damped by Grimme's formula. All the methods share these terms.", "rates": "Transition-state theory from the free reactants over each saddle, with Eckart's tunnelling. That is in series with their meeting, as hard spheres 5 Å across, and with the products' parting, by detailed balance with such a meeting (or for a single product, with its falling apart at kT/h). They're forward rates, in the limit of high pressure, with any complex in a steady state. An error of 10 kJ/mol changes one eightfold at 300 °C. The shared entropies' error can be tenfold too, and isn't in the spread."}, "known_errors": ["Against measurements on small molecules, ωB97M-V missed three of our five marks. Its reaction enthalpies are off by 7 kJ/mol on average (8%) in 27 cases with no transition metal, which passed, and by 20 (24%) in 14 with one, which missed. Its 16 rates of abstraction are off threefold on average, which passed. Its 12 other rates are off twentyfold, and their changes between like cases by 106%, which missed. The worst are its only two of transition metals: Ti(NMe2)4 with NH3 is ten million times too slow, for no known reason, and Fe(CO)4 with H2, which changes spin, 20,000 times too fast. Its 20 activation energies are off by 7 kJ/mol (42%), which missed. In that order CCSD(T), which lacks that Ti case, is off by 6%, 16%, elevenfold, eightfold and 21%. Four more cases have no calculated rate. Nearly all the rates are of silanes and germanes, and none is of Mo, W, Ru, Rh or Ir, nor of an exchange between centres, a silylation, an addition to an oxo or a transfer of O.", "In 47 random cases with a rate, most of them small, a separate search from other random starts gave one over ten times higher in 1 (2%), by 300,000 times, and over ten times lower in 2.", "DFT refines only the potential's lowest saddle for a stage, unless that fails. "], "molecules": {"Ti(N(CH3)2)3Cp": {"spin": "singlet", "reacting_bonds": ["Ti–C 2.39 Å, order 0.39; summed over that group's 5 donor atoms, 1.74"], "dipole_D": 0.39, "symmetry_number": 1}, "CH3OH": {"spin": "singlet", "reacting_bonds": ["H–O 0.96 Å, order 0.98"], "dipole_D": 1.78, "symmetry_number": 1}, "Ti(N(CH3)2)3(CH3O)": {"spin": "singlet", "reacting_bonds": ["Ti–O 1.82 Å, order 0.89"], "dipole_D": 0.8, "symmetry_number": 1}, "CpH": {"spin": "singlet", "reacting_bonds": ["H–C 1.11 Å, order 0.92"], "dipole_D": 0.49, "symmetry_number": 2}}, "reaction_enthalpy_at_298_K_kJ_mol": {"ωB97M-V": -6.3, "PW6B95-D3(BJ)": 4.7, "PBE0-D3(BJ)": -6.9, "r²SCAN-D4": -13.1, "range": "17.8 kJ/mol, of values near zero", "signs": "differ"}, "of_which_zero_point_kJ_mol": -7.8, "reaction_entropy_at_298_K_J_mol_K": 47.8, "ωB97M-V_reaction_free_energy_at_1_bar_kJ_mol": {"100 °C": -23.0, "200 °C": -26.1, "300 °C": -28.8, "400 °C": -31.3}, "paths": [{"whole_spin": "singlet", "tries": 224, "path": "The lowest found. A lower one may exist.", "stages": [{"saddle_between": "the reactants' complex and the products' complex, by descents on the potential, whose saddle is like this one", "imaginary_mode_cm-1": "1209i", "enthalpy_over_the_free_reactants_at_298_K_kJ_mol": {"ωB97M-V": 64.9, "PW6B95-D3(BJ)": 69.5, "PBE0-D3(BJ)": 52.6, "r²SCAN-D4": 39.3, "range": "30.2 kJ/mol, 53% of their mean size", "signs": "agree"}, "of_which_zero_point_kJ_mol": -9.7, "entropy_at_298_K_J_mol_K": -173.1, "parting": ["Ti–C 2.91 Å, order 0.20; summed over that group's 5 donor atoms, 0.43", "H–O 1.23 Å, order 0.39"], "forming": ["Ti–O 1.99 Å, order 0.51", "H–C 1.40 Å, order 0.49"], "charge_on_the_first_reactants_atoms_e": -0.02, "structure_Å": "Ti 0.00 0.00 0.00; C -1.89 2.33 -0.26; H -2.60 1.62 0.18; H -2.27 2.64 -1.26; H -1.87 3.24 0.37; N -0.58 1.73 -0.36; C 0.44 2.61 -0.90; H 0.16 2.99 -1.90; H 1.39 2.06 -1.02; H 0.62 3.47 -0.24; C -2.68 -1.21 -0.18; H -2.87 -2.28 -0.37; H -2.61 -0.70 -1.16; H -3.57 -0.81 0.34; N -1.49 -1.00 0.62; C -1.65 -1.58 1.94; H -0.76 -1.42 2.55; H -1.83 -2.67 1.87; H -2.52 -1.14 2.46; C 1.72 -0.73 2.24; H 2.76 -0.39 2.40; H 1.32 -1.02 3.24; H 1.75 -1.63 1.61; N 0.91 0.31 1.63; C 0.81 1.47 2.48; H 0.21 2.25 2.00; H 1.80 1.89 2.72; H 0.32 1.22 3.45; C 0.87 -1.86 -3.08; H 1.25 -2.86 -3.27; C 1.36 -0.65 -3.71; H 2.33 -0.54 -4.20; C 0.44 0.36 -3.50; H 0.55 1.40 -3.80; C -0.70 -0.20 -2.82; H -1.61 0.35 -2.59; C -0.47 -1.56 -2.62; H -1.15 -2.28 -2.17; C 2.93 -0.46 -0.72; H 3.24 -0.10 -1.72; H 3.61 -1.28 -0.41; H 3.03 0.37 0.00; O 1.59 -0.91 -0.76; H 1.35 -1.45 -1.84"}], "lowest_complexes_found": [{"what": "the reactants' complex", "enthalpy_over_the_free_reactants_at_298_K_kJ_mol": {"ωB97M-V": -30.6, "PW6B95-D3(BJ)": -27.5, "PBE0-D3(BJ)": -28.5, "r²SCAN-D4": -28.9, "range": "3.1 kJ/mol, 11% of their mean size", "signs": "agree"}, "entropy_at_298_K_J_mol_K": -162.9, "parting": ["Ti–C 2.36 Å, order 0.39; summed over that group's 5 donor atoms, 1.92", "H–O 0.98 Å, order 0.90"], "forming": ["Ti–O 3.75 Å, order 0.07", "H–C 2.85 Å, order 0.00"], "charge_on_the_first_reactants_atoms_e": 0.06}]}], "rates": {"°C": [100, 200, 300, 400], "log10_rate_constant_cm3_per_molecule_and_s": {"ωB97M-V": [-24.1, -22.3, -21.0, -20.0], "PW6B95-D3(BJ)": [-24.8, -22.8, -21.4, -20.4], "PBE0-D3(BJ)": [-22.4, -20.9, -19.9, -19.1], "r²SCAN-D4": [-20.6, -19.4, -18.6, -18.1], "range": [4.2, 3.4, 2.8, 2.3]}, "ωB97M-V_log10_chance_per_collision": [-14.8, -12.9, -11.7, -10.8], "ωB97M-V_limited_at_300_°C_by": "a saddle", "ωB97M-V_tunnelling_factor_at_the_highest_saddle": [2.9, 1.9, 1.5, 1.4]}, "doubts": ["Some of these results are doubtful; see the notes after them."], "notes_on_the_results": {"doubts": ["On the potential the singlet saddle's descent towards the reactants stops in a strained form, about 51 kJ/mol over them. The way between the two wasn't sought, so the barrier may be higher."]}, "run_times": ["search over shapes, conformers and spins, with the learned potential OrbMol-v2, 2 runs (33 to 38 atoms): 187 to 296 s each on 16 vCPUs (AMD EPYC).", "ωB97X-D3(BJ) relaxations and vibrations, and single points in four functionals, in PySCF, 2 runs (33 to 38 atoms): 2,692 to 7,321 s each on 16 vCPUs (AMD EPYC).", "search over shapes, conformers and spins, with the learned potential OrbMol-v2, 2 runs (6 to 11 atoms): 12 to 20 s each on 4 vCPUs (AMD EPYC).", "ωB97X-D3(BJ) relaxations and vibrations, and single points in four functionals, in PySCF, 2 runs (6 to 11 atoms): 31 to 154 s each on 4 vCPUs (AMD EPYC).", "search for a reaction's path, with the learned potential OrbMol-v2 (44 atoms): 3,013 s on 16 vCPUs (Intel Xeon).", "ωB97X-D3(BJ) saddle search and vibrations, and single points in four functionals, in PySCF (44 atoms): 7,538 s on 32 vCPUs (AMD EPYC).", "ωB97X-D3(BJ) relaxation of a complex, its vibrations, and single points in four functionals, in PySCF (44 atoms): 8,857 s on 32 vCPUs (AMD EPYC).", "search for a reaction's path, with the learned potential OrbMol-v2 (44 atoms): 2,925 s on 32 vCPUs (AMD EPYC)."]}